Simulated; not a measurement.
{"material": "Fm-3m Cu(110) on R-3m Ge₄As₂Te₇(0001)", "family": "metals on semiconductors and insulators", "design": {"substrate": "Ge4As2Te7", "film": "Cu", "fit": 1}, "method": "One abrupt interface between two stoichiometric slabs in vacuum, at 0 K, with the film strained to the substrate. Indices are on the axes of each space group's standard setting. Each crystal was relaxed beforehand in r²SCAN+rVV10 in VASP. The learned potential PET-MAD ranked its faces and endings, and with D3 chose the arrangement, and but for magnetic metals and some other magnets set the film's thinning and inner displacements and each slab's far face, which DFT holds as they are. r²SCAN+rVV10 in our DFT code (PAW, 480 eV, dipole correction) relaxed up to 6 Å on each side of the interface, and the same atoms of each slab alone, for up to three pairs of endings. The values are those of the pair with the highest work of separation less the cost of its two cuts, which is the potential's less what the bare slabs gain in DFT. Band edges are those of the unstrained bulk crystals in HSE06, plus any spin–orbit shift, lined up by the atoms' potentials in each slab's middle, and followed to the interface along any field there. The spin–orbit shifts of Ge₄As₂Te₇ are HSE06's own, on that build. They're how far the whole zone's edges move, against the mean potential, when the coupling is turned on.", "check_against_measurements": {"summary": "The barriers were compared with published measurements on 249 pairs, whatever face was measured and with a pair's two barriers related by its measured gap, and were 0.45 eV off for electrons and 0.53 for holes (root mean square), with the largest misses on wide gaps. Their differences between two substrates under one metal beat predicting none, though for electrons only narrowly without the gaps of over 5 eV, but those between two metals on one substrate didn't: they were 0.44 eV off against 0.38, though 70% of those measured at 0.2 eV or more had the right sign. The works were compared with those of 62 pairs, mostly from liquid drops on ceramics or glass and then raised by 28% (the median by which the solid metals' calculated surface energies exceed their liquids' measured surface tensions), and were 0.76 J/m² too high on average, most of all on nitrides, SiC and diamond, and their differences were worse than predicting none (1.04 against 0.54 J/m²). The dipole is unchecked. Where two metals' barriers were calculated to differ by 0.65 eV or more, the measured difference was typically a third of that, so a ranking of metals is the calculation's, and may not hold in real contacts. The 25 electron barriers that were calculated at 0.6 eV or less, with 1.5 eV or more for holes, were 0.5 eV too low on average. About a fifth of the library was added after this comparison: most of its magnets, ordered alloys and semimetals, every crystal of over 24 atoms, and those with Pr, Nd or a noble gas. Eleven electron barriers with those metals, seven of them Cr's, were then 0.77 eV off, or 0.43 without Cr on BN, which was 2.2 eV too low. Three more were stopped unfinished.", "properties": {"electron barrier": {"bar": "missed, with an error in a change of substrate of 0.63 eV, against a bar of 0.40 and 1.31 for predicting no change", "least_change_taken_as_resolved": "0.65 eV"}, "hole barrier": {"bar": "missed, with an error in a change of substrate of 0.80 eV, against a bar of 0.40 and 1.71 for predicting no change", "least_change_taken_as_resolved": "0.8 eV"}}, "failed": {"a barrier's change between two metals on one substrate": "an error of 0.44 eV, against a bar of 0.40 and 0.38 for predicting no change", "work of separation": "an error in a change of 1.04 J/m², against a bar of 0.45 and 0.54 for predicting no change"}}, "known_limit": "Against measurements of liquid metals on crystals with a gap, this method's works of separation did worse than predicting no change. They are those of ideal, clean faces, and can be many times the measured ones, above all on diamond, SiC and nitrides. Our DFT code often warns that a k-mesh, which is shifted off Γ, lacks the crystal's symmetry. For 107 bulk crystals with that warning, the HSE06 gaps were within 0.1 eV of VASP's. Its effect on the slabs is untested.", "warnings": ["Nothing tests how far the two crystals would react in time, or whether this interface could be grown. Other faces, endings or oxygen contents can give very different values."], "caution": "Some of these results are doubtful; see the notes after them.", "substrate": {"formula": "Ge4As2Te7", "space_group": "R-3m", "lattice_lengths_A": [4.142, 4.142, 70.963], "face": "(0001)", "cells_in_the_ending": 1, "outer_planes_before_relaxing": "Te, As at 1.5 Å", "on_the_relaxed_bare_face": "each element's outermost atom lies at a depth of 0.0 Å for Te, 1.5 Å for As and 5.0 Å for Ge", "hse06_gap_eV": 0.12, "r2scan_rvv10_gap_without_spin_orbit_coupling_eV": 0.11, "spin_orbit_coupling_included": true, "bare_ionisation_energy_eV": 4.47, "bare_electron_affinity_eV": 4.35}, "film": {"formula": "Cu", "space_group": "Fm-3m", "lattice_lengths_A": [3.569, 3.569, 3.569], "face": "(110)", "cells_in_the_ending": 1, "outer_planes_before_relaxing": "Cu, Cu at 1.3 Å, Cu at 2.5 Å", "note": "The lattice lengths are the unstrained crystal's, and the bare levels the strained film's.", "bare_work_function_eV": 4.48}, "fit": "8 cells of Cu(110) on 5 of Ge₄As₂Te₇(0001), with [001] along [10-10], in 74.3 Å² and 145 atoms; the film is strained by +2.6% and +0.5% in the plane and −0.7% along its normal", "values": {"electron_barrier_eV": -0.06, "hole_barrier_eV": 0.18, "work_of_separation_J_per_m2": 1.43, "shortest_distance_across_A": 2.56, "interface_dipole_eV": 0.18}, "standard_errors": {"electron_barrier_eV": 0.2, "hole_barrier_eV": 0.2, "interface_dipole_eV": 0.2}, "definitions": {"electron_barrier_eV": "The substrate's conduction edge less the Fermi level.", "hole_barrier_eV": "The Fermi level less the substrate's valence edge.", "work_of_separation_J_per_m2": "The energy to part the interface into two relaxed slabs, with the film still strained.", "shortest_distance_across_A": "The shortest distance between an atom of the substrate and one of the film.", "interface_dipole_eV": "How far joining raises the film's levels against the substrate's, from where a common vacuum level puts them.", "standard_errors": "Rough allowances for tied endings, a field in a slab, charge in r²SCAN's bands or a semimetal's gap on the k-mesh. They aren't statistical, and leave out the method's own error."}, "search": ["the learned potential PET-MAD, with D3's dispersion, relaxed 32 placings, and has a work of separation of 1.65 J/m² for this one", "Ge₄As₂Te₇ ends, before relaxing and in one cell of its face, in Te, As at 1.5 Å"], "other_endings": [], "bonding": "shortest distance across 2.56 Å (Cu–Te, the film's atom first); contacts within 1.17 times their covalent radii and 0.7 Å of both atoms' shortest: Cu–Te 24.2 per nm² at 2.56–3.05 Å", "structure": {"cell_A": [[0.0, 7.175, 0.0], [-10.356, -3.587, 0.0], [0.0, 0.0, 48.0]], "symbols": "Te As Te Ge Te Ge Te Ge Te Ge Te As Te Te As Te Ge Te Ge Te Ge Te Ge Te As Te Te As Te Ge Te Ge Te Ge Te Ge Te As Te Te As Te Ge Te Ge Te Ge Te Ge Te As Te Te As Te Ge Te Ge Te Ge Te Ge Te As Te Cu Cu Cu Cu Cu Cu Cu Cu Cu Cu Cu Cu Cu Cu Cu Cu Cu Cu Cu Cu Cu Cu Cu Cu Cu Cu Cu Cu Cu Cu Cu Cu Cu Cu Cu Cu Cu Cu Cu Cu Cu Cu Cu Cu Cu Cu Cu Cu Cu Cu Cu Cu Cu Cu Cu Cu Cu Cu Cu Cu Cu Cu Cu Cu Cu Cu Cu Cu Cu Cu Cu Cu Cu Cu Cu Cu Cu Cu Cu Cu", "substrate_atoms": 65, "positions_from_the_learned_potential_A": [[-4.14, 0.0, 7.27], [-8.28, 2.39, 8.81], [-6.21, 1.2, 10.64], [-8.28, 0.0, 12.31], [-8.28, 2.39, 14.1], [-6.21, 1.2, 15.81], [-8.28, -0.0, 17.58], [-8.28, 2.39, 19.34], [-6.21, 1.2, 21.05], [-6.21, 3.59, 22.84], [-8.27, 2.39, 24.58], [-6.24, 1.05, 26.3], [-0.0, 0.08, 27.91], [-10.35, -3.59, 7.27], [-4.14, 2.39, 8.81], [-2.07, 1.2, 10.64], [-4.14, 0.0, 12.31], [-4.14, 2.39, 14.1], [-2.07, 1.2, 15.81], [-4.14, -0.0, 17.58], [-4.14, 2.39, 19.34], [-2.07, 1.2, 21.05], [-2.07, 3.59, 22.84], [-4.15, 2.42, 24.58], [-2.06, 1.07, 26.27], [-6.27, 3.63, 28.06], [-2.07, 3.59, 7.27], [-6.21, -1.2, 8.81], [-4.14, 4.78, 10.64], [-6.21, 3.59, 12.31], [-6.21, -1.2, 14.1], [-4.14, 4.78, 15.81], [-6.21, 3.59, 17.58], [-6.21, -1.2, 19.34], [-4.14, 4.78, 21.05], [-4.14, -0.0, 22.84], [-6.21, -1.17, 24.57], [-4.13, 4.64, 26.3], [-8.33, 0.07, 27.98], [-6.21, 3.59, 7.27], [-10.35, -1.2, 8.81], [-8.28, -2.39, 10.64], [-10.36, -3.59, 12.31], [-10.36, -1.2, 14.1], [-8.28, -2.39, 15.81], [0.0, 0.0, 17.58], [-10.36, -1.2, 19.34], [-8.28, -2.39, 21.05], [-8.28, -0.0, 22.84], [-10.36, -1.2, 24.57], [-8.31, -2.51, 26.27], [-2.03, 3.65, 27.98], [-8.28, 0.0, 7.27], [-2.07, 5.98, 8.81], [-10.35, 1.2, 10.64], [-2.07, 3.59, 12.31], [-2.07, 5.98, 14.1], [0.0, 4.78, 15.81], [-2.07, 3.59, 17.58], [-2.07, 5.98, 19.34], [-0.0, 4.78, 21.05], [-0.0, 7.17, 22.84], [-2.08, 5.98, 24.58], [-0.0, 4.67, 26.25], [-4.11, 0.05, 28.06], [-1.32, 0.06, 40.73], [-0.03, 5.44, 39.62], [-1.32, 0.07, 38.32], [-0.03, 5.45, 37.1], [-1.32, 0.07, 35.87], [-0.03, 5.44, 34.63], [-1.31, 0.07, 33.4], [-0.02, 5.43, 32.15], [-1.3, 0.07, 30.93], [-0.02, 5.39, 29.7], [-1.32, 3.65, 40.73], [-0.03, 1.86, 39.62], [-1.32, 3.65, 38.32], [-0.03, 1.86, 37.1], [-1.32, 3.65, 35.87], [-0.03, 1.86, 34.63], [-1.33, 3.65, 33.4], [-0.02, 1.88, 32.15], [-1.33, 3.65, 30.9], [-0.02, 1.93, 29.69], [-3.91, 0.06, 40.73], [-2.62, 5.44, 39.62], [-3.91, 0.07, 38.32], [-2.62, 5.45, 37.1], [-3.91, 0.07, 35.87], [-2.62, 5.45, 34.63], [-3.91, 0.07, 33.41], [-2.61, 5.45, 32.16], [-3.91, 0.05, 30.94], [-2.6, 5.51, 29.7], [-3.91, 3.65, 40.73], [-2.62, 1.86, 39.62], [-3.91, 3.65, 38.32], [-2.62, 1.86, 37.1], [-3.91, 3.65, 35.87], [-2.62, 1.86, 34.63], [-3.91, 3.65, 33.41], [-2.61, 1.85, 32.16], [-3.89, 3.66, 30.93], [-2.64, 1.79, 29.7], [-6.5, 0.06, 40.73], [-5.21, -1.73, 39.62], [-6.5, 0.07, 38.32], [-5.21, -1.73, 37.1], [-6.5, 0.07, 35.87], [-5.21, -1.73, 34.63], [-6.5, 0.06, 33.4], [-5.2, -1.73, 32.17], [-6.5, 0.07, 30.93], [-5.22, -1.73, 29.72], [-6.5, 3.65, 40.73], [-5.21, 1.86, 39.62], [-6.5, 3.65, 38.32], [-5.21, 1.86, 37.1], [-6.5, 3.65, 35.87], [-5.21, 1.86, 34.63], [-6.5, 3.65, 33.41], [-5.2, 1.85, 32.17], [-6.48, 3.64, 30.94], [-5.18, 1.85, 29.72], [-9.09, 0.06, 40.73], [-7.79, -1.73, 39.62], [-9.09, 0.07, 38.32], [-7.8, -1.73, 37.1], [-9.09, 0.07, 35.87], [-7.8, -1.73, 34.63], [-9.08, 0.07, 33.4], [-7.79, -1.74, 32.16], [-9.06, 0.06, 30.9], [-7.76, -1.8, 29.7], [-9.09, 3.65, 40.73], [-7.79, 1.86, 39.62], [-9.09, 3.65, 38.32], [-7.8, 1.86, 37.1], [-9.09, 3.65, 35.87], [-7.79, 1.86, 34.63], [-9.1, 3.65, 33.4], [-7.79, 1.87, 32.16], [-9.1, 3.66, 30.93], [-7.79, 1.93, 29.7]], "relaxed_positions_A": [[-4.14, 0.0, 7.27], [-8.28, 2.39, 8.81], [-6.21, 1.2, 10.64], [-8.28, 0.0, 12.31], [-8.28, 2.39, 14.1], [-6.21, 1.2, 15.81], [-8.28, 0.0, 17.58], [-8.28, 2.39, 19.34], [-6.21, 1.2, 21.05], [-6.21, 3.59, 22.84], [-8.27, 2.42, 24.51], [-6.24, 0.95, 26.31], [-0.0, 0.08, 27.91], [-10.35, -3.59, 7.27], [-4.14, 2.39, 8.81], [-2.07, 1.2, 10.64], [-4.14, 0.0, 12.31], [-4.14, 2.39, 14.1], [-2.07, 1.2, 15.81], [-4.14, 0.0, 17.58], [-4.14, 2.39, 19.34], [-2.07, 1.2, 21.05], [-2.07, 3.59, 22.84], [-4.15, 2.43, 24.52], [-2.08, 0.99, 26.27], [-6.26, 3.62, 28.11], [-2.07, 3.59, 7.27], [-6.21, -1.2, 8.81], [-4.14, 4.78, 10.64], [-6.21, 3.59, 12.31], [-6.21, -1.2, 14.1], [-4.14, 4.78, 15.81], [-6.21, 3.59, 17.58], [-6.21, -1.2, 19.34], [-4.14, 4.78, 21.05], [-4.14, 0.0, 22.84], [-6.2, -1.16, 24.52], [-4.15, 4.53, 26.32], [-8.31, 0.06, 27.99], [-6.21, 3.59, 7.27], [-10.35, -1.2, 8.81], [-8.28, -2.39, 10.64], [-10.36, -3.59, 12.31], [-10.36, -1.2, 14.1], [-8.28, -2.39, 15.81], [0.0, 0.0, 17.58], [-10.36, -1.2, 19.34], [-8.28, -2.39, 21.05], [-8.28, 0.0, 22.84], [-10.36, -1.17, 24.5], [-8.31, -2.6, 26.27], [-2.04, 3.64, 28.0], [-8.28, 0.0, 7.27], [-2.07, 5.98, 8.81], [-10.35, 1.2, 10.64], [-2.07, 3.59, 12.31], [-2.07, 5.98, 14.1], [0.0, 4.78, 15.81], [-2.07, 3.59, 17.58], [-2.07, 5.98, 19.34], [0.0, 4.78, 21.05], [0.0, 7.17, 22.84], [-2.09, 6.0, 24.51], [-0.01, 4.58, 26.24], [-4.1, 0.03, 28.11], [-1.32, 0.03, 40.81], [-0.02, 5.42, 39.69], [-1.31, 0.04, 38.4], [-0.02, 5.42, 37.18], [-1.32, 0.04, 35.95], [-0.02, 5.41, 34.69], [-1.31, 0.04, 33.46], [-0.02, 5.41, 32.2], [-1.32, 0.04, 30.97], [-0.02, 5.4, 29.75], [-1.32, 3.62, 40.81], [-0.02, 1.83, 39.69], [-1.31, 3.62, 38.4], [-0.02, 1.83, 37.18], [-1.32, 3.62, 35.95], [-0.02, 1.84, 34.69], [-1.32, 3.63, 33.45], [-0.02, 1.84, 32.2], [-1.32, 3.62, 30.94], [-0.02, 1.87, 29.75], [-3.91, 0.03, 40.81], [-2.61, 5.42, 39.69], [-3.9, 0.04, 38.4], [-2.61, 5.42, 37.18], [-3.91, 0.04, 35.95], [-2.61, 5.42, 34.69], [-3.91, 0.04, 33.46], [-2.61, 5.42, 32.21], [-3.91, 0.02, 30.98], [-2.61, 5.46, 29.75], [-3.91, 3.62, 40.81], [-2.61, 1.83, 39.69], [-3.9, 3.62, 38.4], [-2.61, 1.83, 37.18], [-3.91, 3.62, 35.95], [-2.61, 1.83, 34.69], [-3.9, 3.62, 33.46], [-2.61, 1.83, 32.21], [-3.9, 3.62, 30.98], [-2.63, 1.79, 29.75], [-6.49, 0.03, 40.81], [-5.2, -1.76, 39.69], [-6.49, 0.04, 38.4], [-5.2, -1.76, 37.18], [-6.5, 0.04, 35.95], [-5.2, -1.76, 34.69], [-6.5, 0.04, 33.46], [-5.2, -1.76, 32.22], [-6.5, 0.04, 30.98], [-5.21, -1.76, 29.77], [-6.49, 3.62, 40.81], [-5.2, 1.83, 39.69], [-6.49, 3.62, 38.4], [-5.2, 1.83, 37.18], [-6.5, 3.62, 35.95], [-5.2, 1.83, 34.7], [-6.5, 3.63, 33.46], [-5.2, 1.83, 32.22], [-6.49, 3.61, 30.98], [-5.18, 1.82, 29.77], [-9.08, 0.03, 40.81], [-7.79, -1.76, 39.69], [-9.08, 0.04, 38.4], [-7.79, -1.76, 37.18], [-9.09, 0.04, 35.95], [-7.79, -1.76, 34.69], [-9.08, 0.04, 33.45], [-7.79, -1.76, 32.21], [-9.08, 0.03, 30.94], [-7.76, -1.8, 29.75], [-9.08, 3.62, 40.81], [-7.79, 1.83, 39.69], [-9.08, 3.62, 38.4], [-7.79, 1.83, 37.18], [-9.09, 3.62, 35.95], [-7.79, 1.84, 34.69], [-9.09, 3.63, 33.46], [-7.79, 1.83, 32.21], [-9.08, 3.63, 30.97], [-7.79, 1.88, 29.75]], "largest_force_eV_per_A": 0.026}, "notes_on_the_results": {"warnings": ["Spin–orbit coupling may close or invert Ge₄As₂Te₇'s gap, so its edges may be out by a few tenths of an eV.", "The Fermi level has reached r²SCAN's own conduction band, whose carriers hold it back, so the barriers are less sure. The edges are read just behind the relaxed atoms.", "A negative barrier's size isn't reliable, since the edges were corrected after the charge had settled, and the k-mesh misses the band's extremum. It means that there is little or no barrier, and that the other is about the gap.", "The comparison with measurements had no search of the whole zone, and took every spin–orbit shift from r²SCAN, so it doesn't test how the edges of Ge₄As₂Te₇ are found here."]}, "run_times": ["structure search with the learned potential PET-MAD and D3 (145 atoms): 222 s on 16 vCPUs (AMD EPYC).", "r²SCAN+rVV10 potentials and edges of a bulk crystal in our DFT code (13 atoms): 8 s on 16 vCPUs (AMD EPYC).", "HSE06 band edges of a bulk crystal in our DFT code (13 atoms): 43 s on 16 vCPUs (AMD EPYC).", "r²SCAN+rVV10 relaxation of a slab in our DFT code, 3 runs (65 to 145 atoms): 58 to 970 s each on 16 vCPUs (AMD EPYC, Intel Xeon).", "r²SCAN+rVV10 single point of a slab in our DFT code (145 atoms): 370 s on 60 vCPUs (Intel Xeon).", "r²SCAN+rVV10 single point of a slab in our DFT code, 2 runs (65 to 80 atoms): 214 to 401 s each on 16 vCPUs (Intel Xeon).", "HSE06 band edges of Ge₄As₂Te₇, at listed points and over the zone, in our DFT code (13 atoms): 103 s on 16 vCPUs (AMD EPYC).", "HSE06 band edges of Ge₄As₂Te₇ over the zone, without and with spin–orbit coupling, each started from r²SCAN, in our DFT code (13 atoms): 436 s on 16 vCPUs (Intel Xeon)."]}